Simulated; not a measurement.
{"title": "Diffusion of Fe through CsCl-type RuSi, as an interstitial", "series": ["Fe in silicides, between the sites", "Guests in CsCl-type RuSi, between the sites"], "method": "Plane-wave PAW DFT in our DFT code, in a neutral periodic cell of the ideal crystal, of fixed size, at 0 K, with no zero-point energy or spin–orbit coupling. The learned potential PET-OMat-S 1.0 proposed starting structures, and gives none of the values. r²SCAN relaxed them with quicker settings: a 2×2×2 k-mesh, a smearing of 0.2 eV, coarser grids, larger cores for a host's late metals, and plane waves that fade out around 390 eV. r²SCAN's energies are single points at those structures, on a 6×6×6 mesh (interpolated from a coarser one) with that cutoff at 510 eV and a search for lower electronic and magnetic states, and are extrapolated from a smearing of 0.1 eV to none. PBEsol, RPBE and optB86b-vdW gave single points on the coarse mesh, with spin only where r²SCAN has moments and with those structures stretched to each one's own lattice, and take r²SCAN's correction for the mesh.", "search": "The potential found 8 forms and tried 54 paths between them. r²SCAN then made 13 relaxations, screened the saddles that could matter by single points, and made 4 climbing-image elastic bands, from bent starts. No saddle's vibrations were calculated. The search lets the guest push out a host atom that stays near, but adds no other defect to the ideal crystal. This is diffusion through the perfect lattice, while in a real film grain boundaries are often much faster.", "definitions": "The migration barrier is the highest saddle of the lowest path found on which the guest can travel without end, over the defect's lowest form. The highest saddle over the guest's own element is the solution energy plus the barrier. The guest comes from body-centred cubic Fe, whose atoms' moments, in μB, are 2.6 in r²SCAN, 2.1 in PBEsol, 2.2 in RPBE and 2.1 in optB86b-vdW. A relaxation volume is by how much the defect would swell a free crystal, and directions are on the conventional cell's three axes.", "known_errors": "Interstitials' barriers in compounds haven't been checked against measurements. In tests, a final mesh 1.6 times as dense moved 9 barriers by 0.01 eV on average (0.4% of their size, and 0.03 eV at most), and 21 vacancies' formation energies by 0.03 eV on average (1.4% of their size, and 0.13 eV at most). Cells of twice the size moved 14 barriers by 0.09 eV on average (3.0% of their size, and 0.39 eV at most), and 12 vacancies' formation energies by 0.07 eV on average (2.3% of their size, and 0.29 eV at most). VASP in our DFT code's place moved 7 barriers by 0.01 eV on average (0.3% of their size, and 0.02 eV at most), and 4 vacancies' formation energies by 0.01 eV on average (0.3% of their size, and 0.02 eV at most). The search can miss a lower path or form. Of 53 routes that a test searched again, twice as hard and with other potentials, 4 ended with a saddle or a resting form over 0.1 eV lower, and 2 with one that much higher, by up to 23% of the barrier. ", "host": {"name": "CsCl-type RuSi", "structure": "CsCl type", "space_group": "Pm-3m (221)", "r²SCAN lattice constants, Å": [2.914, 2.914, 2.914], "r²SCAN bulk modulus, GPa": 279, "supercell": "108 sites, at least 12.36 Å from their images", "formation energy, eV per atom": {"r²SCAN": -0.65, "PBEsol": -0.71, "RPBE": -0.6, "optB86b-vdW": -0.59}, "r²SCAN mean Bader charges, e": {"Ru": -0.78, "Si": 0.78}, "r²SCAN chemical potentials, in eV from the pure elements'": {"Si-rich": {"Ru": -1.3, "Si": 0.0}}}, "values": {"migration barrier, eV": {"r²SCAN": 0.21, "PBEsol": 0.23, "RPBE": 0.22, "optB86b-vdW": 0.23}, "solution energy, eV": {"r²SCAN": 6.36, "PBEsol": 5.68, "RPBE": 5.45, "optB86b-vdW": 5.39}, "highest saddle over the guest's own element, eV": {"r²SCAN": 6.57, "PBEsol": 5.91, "RPBE": 5.67, "optB86b-vdW": 5.62}, "directions": "That barrier is for travel in all three dimensions.", "agreement": "r²SCAN, PBEsol, RPBE and optB86b-vdW put the migration barrier from 0.21 to 0.23 eV, a spread of 10% of r²SCAN's value."}, "rates": {"about": "Each is log₁₀ of a rate in s⁻¹, as ν exp(−E/kT) with that functional's energy. ν is 5.6 THz, the frequency in a sine-shaped well of the limiting hop's r²SCAN height, length and mass. That leaves out the entropy and the number of equivalent hops, which can add two or more decades, and an error of 0.1 eV is 0.75 decades at 400 °C. Where the barrier is under a few kT, this law doesn't hold.", "one interstitial's passages over the highest saddle": {"100 °C": {"r²SCAN": 10.0, "PBEsol": 9.7, "RPBE": 9.8, "optB86b-vdW": 9.6}, "400 °C": {"r²SCAN": 11.2, "PBEsol": 11.0, "RPBE": 11.1, "optB86b-vdW": 11.0}, "800 °C": {"r²SCAN": 11.8, "PBEsol": 11.7, "RPBE": 11.7, "optB86b-vdW": 11.7}}}, "the lowest form, in r²SCAN": {"form": "The guest lies off the sites, 1.22 Å from the nearest. Empty or shared site: Ru (1.2 Å from the guest). An atom of Ru lies off the sites, 2.08 Å from the guest.", "guest's nearest atoms' distances, Å": {"Si": [2.05, 2.05], "Ru": [2.08, 2.42, 2.42]}, "guest's Bader charge, e": -0.81, "guest's Bader volume, Å³": 11.3, "guest's moment, μB": 0.0, "relaxation volume, Å³": 20.2, "atoms around the guest (x y z from it, Å)": "Si 0.72 -0.72 1.79; Si 0.72 -0.72 -1.79; Ru -1.47 1.47 0.00; Ru 2.24 0.93 0.00; Ru -0.93 -2.24 0.00; Si 0.58 2.27 1.37; Si 0.58 2.27 -1.37; Si -2.27 -0.58 1.37; Si -2.27 -0.58 -1.37; Ru 2.02 -2.03 0.00; Ru -0.87 0.87 2.90; Ru -0.87 0.87 -2.91"}, "the highest saddle, in r²SCAN": {"on a hop in which": "the guest moves 0.86 Å", "guest's nearest atoms' distances, Å": {"Si": [1.99, 2.27, 2.27], "Ru": [2.13, 2.13]}, "guest's Bader charge, e": -0.67, "guest's Bader volume, Å³": 10.8, "guest's moment, μB": 0.97, "relaxation volume, Å³": 20.7, "atoms around the guest (x y z from it, Å)": "Si 1.41 0.00 1.41; Ru -0.68 1.89 -0.68; Ru -0.68 -1.89 -0.68; Si -2.07 0.00 0.93; Si 0.93 0.00 -2.07; Si -1.90 0.00 -1.90; Ru -0.46 1.47 2.37; Ru -0.46 -1.47 2.37; Ru 2.37 1.47 -0.46; Ru 2.37 -1.47 -0.46; Si 0.92 2.98 0.92; Si 0.92 -2.98 0.92"}, "path": {"about": "Energies here are r²SCAN's with the quicker settings, over form A, which is the lowest with the final ones. These hops can be repeated without end, and each round advances the guest by 1.68 Å along [1 1 1] on average.", "forms": {"A": {"energy, eV": 0.0, "form": "The guest lies off the sites, 1.22 Å from the nearest. Empty or shared site: Ru (1.2 Å from the guest). An atom of Ru lies off the sites, 2.08 Å from the guest."}, "B": {"energy, eV": 0.16, "form": "The guest lies off the sites, 1.34 Å from the nearest."}}, "hops": [{"from": "A", "to": "B", "in which": "the guest moves 0.86 Å", "top, eV": 0.21}, {"from": "B", "to": "A", "in which": "the guest moves 0.86 Å", "top, eV": 0.21}]}, "run_times": ["r²SCAN relaxation of the perfect supercell, in our DFT code (108 atoms): 90 s on 16 vCPUs (Intel Xeon).", "r²SCAN single points at the full cutoff, on the fine mesh with a search for lower electronic states, and on the coarse mesh, in our DFT code, 4 runs (108 to 109 atoms): 29 to 50 s each on one H100.", "single points in PBEsol, RPBE, optB86b-vdW, in our DFT code, 2 runs (108 to 109 atoms): 10 to 57 s each on one H100.", "relaxations of a reference crystal or molecule in each functional, in our DFT code, 8 runs (2 to 8 atoms): 6 to 20 s each on 8 vCPUs (AMD EPYC).", "a search for forms and paths with the learned potential PET-OMat-S 1.0, which only proposes structures (109 atoms): 654 s on 8 vCPUs (AMD EPYC).", "a stretch of the search for the lowest path, which is many r²SCAN relaxations and elastic bands, in our DFT code (109 atoms): 314 s on one H100."]}